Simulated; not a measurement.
{"series": "N replaced by 3 X (2.0 per nm², or 1 for each (1×1) cell of the unreconstructed face), on a rearranged form of bare β-Si₃N₄(0001)", "what_changes": "the halogen X", "about": "These values are gathered from the members' own records, and the series may have further members that aren't given here. A pair of members is compared in the methods that have both. The methods disagree on it if two put it in opposite orders, each by more than any stated margin, and it's otherwise too close to tell if one is within that margin. Signs are counted likewise. A percentage is null where the mean size is within the margin. Agreement between methods doesn't show that they're right.", "quantities": [{"quantity": "the mean energy of N(surface) + 3 HX(g) → 3 X(surface) + NH₃(g), in eV", "methods_and_checks": ["r²SCAN+rVV10, on the lowest structures that a search on learned potentials and DFT's relaxations found. A mean or a change counts from the starting surface. RPBE, rev-vdW-DF2 and HSE06 are single points on the r²SCAN+rVV10 structures and lattice, and of those only rev-vdW-DF2 has dispersion. The cell keeps the untreated lattice, so a modified layer can be strained. Energies have no zero-point, thermal or spin–orbit terms, and none is a barrier. These values haven't been checked against measurements. The starting surface is a rearranged form, which a search with nothing added found below the surface as it was first made."], "members": [{"member": "F", "note": "Back bonds broken in the cell, besides those of the atoms that were exchanged: 3. Added atoms that lie beneath a neighbour: 0. Atoms other than H, N, O, S and halogens that lie over 1.2 Å from the starting places that they best match: 6 Si (up to 1.4 Å). New bonds among the surface's own atoms: 3 Si–N. These changes count from the rearranged start. Of the back bonds of the surface as it was first made it breaks fewer (none), so some may only undo that rearrangement.", "r²SCAN+rVV10": -9.27, "RPBE": -8.09, "rev-vdW-DF2": -8.42, "HSE06": -9.01}, {"member": "Cl", "note": "Back bonds broken in the cell, besides those of the atoms that were exchanged: 6. Added atoms that lie beneath a neighbour: 0. Atoms other than H, N, O, S and halogens that lie over 1.2 Å from the starting places that they best match: 5 Si (up to 1.6 Å). New bonds among the surface's own atoms: 6 Si–N. These changes count from the rearranged start. Of the back bonds of the surface as it was first made it breaks fewer (3), so some may only undo that rearrangement.", "r²SCAN+rVV10": -7.6, "RPBE": -6.18, "rev-vdW-DF2": -6.97, "HSE06": -7.19}, {"member": "Br", "note": "Back bonds broken in the cell, besides those of the atoms that were exchanged: 9. Added atoms that lie beneath a neighbour: 0. Atoms other than H, N, O, S and halogens that lie over 1.2 Å from the starting places that they best match: 5 Si (up to 1.7 Å). New bonds among the surface's own atoms: 9 Si–N. These changes count from the rearranged start. Of the back bonds of the surface as it was first made it breaks fewer (6), so some may only undo that rearrangement.", "r²SCAN+rVV10": -7.42, "RPBE": -5.86, "rev-vdW-DF2": -6.85, "HSE06": -6.87}], "agreement": {"margin": 0.03, "all methods": {"on_each_member's_sign": {"agree": 3, "disagree": 0}, "on_each_pair's_order": {"agree": 3, "disagree": 0}}, "RPBE against r²SCAN+rVV10": {"on_each_member's_sign": {"agree": 3, "disagree": 0}, "on_each_pair's_order": {"agree": 3, "disagree": 0}, "mean_difference": 1.39, "mean_absolute_difference_as_percent_of_the_mean_size": 17.1, "mean_absolute_difference_in_changes_between_members_as_percent_of_their_mean_size": 20.5}, "rev-vdW-DF2 against r²SCAN+rVV10": {"on_each_member's_sign": {"agree": 3, "disagree": 0}, "on_each_pair's_order": {"agree": 3, "disagree": 0}, "mean_difference": 0.683, "mean_absolute_difference_as_percent_of_the_mean_size": 8.4, "mean_absolute_difference_in_changes_between_members_as_percent_of_their_mean_size": 15.1}, "HSE06 against r²SCAN+rVV10": {"on_each_member's_sign": {"agree": 3, "disagree": 0}, "on_each_pair's_order": {"agree": 3, "disagree": 0}, "mean_difference": 0.407, "mean_absolute_difference_as_percent_of_the_mean_size": 5.0, "mean_absolute_difference_in_changes_between_members_as_percent_of_their_mean_size": 15.7}}}, {"quantity": "the rise of the vacuum level over the slab's inside, in eV", "methods_and_checks": ["r²SCAN+rVV10, on the lowest structures that a search on learned potentials and DFT's relaxations found. A mean or a change counts from the starting surface. RPBE, rev-vdW-DF2 and HSE06 are single points on the r²SCAN+rVV10 structures and lattice, and of those only rev-vdW-DF2 has dispersion. The cell keeps the untreated lattice, so a modified layer can be strained. Energies have no zero-point, thermal or spin–orbit terms, and none is a barrier. These values haven't been checked against measurements. The starting surface is a rearranged form, which a search with nothing added found below the surface as it was first made. A rebuilt layer's shift of levels depends on the structure that its search ended in, which all the methods share. In 76 such layers a second search moved it by a mean 22% (0.24 eV) in r²SCAN+rVV10, and by up to 2 eV, with a change of sign. It moved 78 plain overlayers' shifts by a mean 4%, and seven of those by 0.05 to 0.5 eV."], "members": [{"member": "F", "r²SCAN+rVV10": 0.74, "RPBE": 0.71, "rev-vdW-DF2": 0.7, "HSE06": 0.81}, {"member": "Cl", "r²SCAN+rVV10": 0.36, "RPBE": 0.38, "rev-vdW-DF2": 0.31, "HSE06": 0.4}, {"member": "Br", "r²SCAN+rVV10": 0.27, "RPBE": 0.25, "rev-vdW-DF2": 0.18, "HSE06": 0.28}], "agreement": {"margin": 0.03, "all methods": {"on_each_member's_sign": {"agree": 3, "disagree": 0}, "on_each_pair's_order": {"agree": 3, "disagree": 0}}, "RPBE against r²SCAN+rVV10": {"on_each_member's_sign": {"agree": 3, "disagree": 0}, "on_each_pair's_order": {"agree": 3, "disagree": 0}, "mean_difference": -0.01, "mean_absolute_difference_as_percent_of_the_mean_size": 5.1, "mean_absolute_difference_in_changes_between_members_as_percent_of_their_mean_size": 10.6}, "rev-vdW-DF2 against r²SCAN+rVV10": {"on_each_member's_sign": {"agree": 3, "disagree": 0}, "on_each_pair's_order": {"agree": 3, "disagree": 0}, "mean_difference": -0.06, "mean_absolute_difference_as_percent_of_the_mean_size": 13.1, "mean_absolute_difference_in_changes_between_members_as_percent_of_their_mean_size": 10.6}, "HSE06 against r²SCAN+rVV10": {"on_each_member's_sign": {"agree": 3, "disagree": 0}, "on_each_pair's_order": {"agree": 3, "disagree": 0}, "mean_difference": 0.04, "mean_absolute_difference_as_percent_of_the_mean_size": 8.8, "mean_absolute_difference_in_changes_between_members_as_percent_of_their_mean_size": 12.8}}}, {"quantity": "the energy to take off SiX₄(g), in eV", "methods_and_checks": ["r²SCAN+rVV10. Each value is one local removal from the lowest structure that a search found, with ligands from within 5 Å. What stays behind was only relaxed, so a value is an upper bound, and can jump by several eV between members with the atom that was within reach and how well its hole heals. All the methods share those structures, so their agreement doesn't make such a jump a trend in etching. None has been checked against a measurement. RPBE, rev-vdW-DF2 and HSE06 are single points on the r²SCAN+rVV10 structures and lattice, and of those only rev-vdW-DF2 has dispersion. The cell keeps the untreated lattice, so a modified layer can be strained. Energies have no zero-point, thermal or spin–orbit terms, and none is a barrier."], "members": [{"member": "F", "note": "Bonds cut: 3 Si–F and 3 Si–N. It had 1 of its 4 ligands, and took 3 from other atoms.", "r²SCAN+rVV10": 10.47, "RPBE": 8.86, "rev-vdW-DF2": 9.77, "HSE06": 10.17}, {"member": "Cl", "note": "Bonds cut: 3 Si–N and 3 Si–Cl. It had 1 of its 4 ligands, and took 3 from other atoms.", "r²SCAN+rVV10": 9.54, "RPBE": 7.25, "rev-vdW-DF2": 8.91, "HSE06": 8.79}, {"member": "Br", "note": "Bonds cut: 3 Si–N and 3 Si–Br. It had 1 of its 4 ligands, and took 3 from other atoms.", "r²SCAN+rVV10": 9.57, "RPBE": 6.88, "rev-vdW-DF2": 8.84, "HSE06": 8.61}], "agreement": {"margin": 0.03, "all methods": {"on_each_member's_sign": {"agree": 3, "disagree": 0}, "on_each_pair's_order": {"agree": 2, "disagree": 0, "too_close_to_tell": 1}}, "RPBE against r²SCAN+rVV10": {"on_each_member's_sign": {"agree": 3, "disagree": 0}, "on_each_pair's_order": {"agree": 2, "disagree": 0, "too_close_to_tell": 1}, "mean_difference": -2.2, "mean_absolute_difference_as_percent_of_the_mean_size": 22.3, "mean_absolute_difference_in_changes_between_members_as_percent_of_their_mean_size": 116.1}, "rev-vdW-DF2 against r²SCAN+rVV10": {"on_each_member's_sign": {"agree": 3, "disagree": 0}, "on_each_pair's_order": {"agree": 2, "disagree": 0, "too_close_to_tell": 1}, "mean_difference": -0.687, "mean_absolute_difference_as_percent_of_the_mean_size": 7.0, "mean_absolute_difference_in_changes_between_members_as_percent_of_their_mean_size": 10.8}, "HSE06 against r²SCAN+rVV10": {"on_each_member's_sign": {"agree": 3, "disagree": 0}, "on_each_pair's_order": {"agree": 2, "disagree": 0, "too_close_to_tell": 1}, "mean_difference": -0.67, "mean_absolute_difference_as_percent_of_the_mean_size": 6.8, "mean_absolute_difference_in_changes_between_members_as_percent_of_their_mean_size": 71.0}}}]}